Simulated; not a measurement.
{"formula": "PdRe2O8", "space_group": "P-3", "property": "magnetic ground state among collinear orders", "method": {"name": "r²SCAN+rVV10", "program": "dft", "known_error": "On insulators without a U in our tests, it told rightly whether a magnet has a net moment or is an antiferromagnet in 124 of 135, missed measured ordered moments by 0.4 μB on average, and gave an order to 9 of 22 that really have none. Its competing phases and elements may have used any of our builds. Put on one zero, their energies agreed within 0.13 meV per atom in nine of ten, but about one magnetic run in fifty ended in another state."}, "notes": ["The moments are spins alone, and a site's is that within a sphere whose radius is about 0.4 of its atom's shortest bond.", "A label such as O2 counts that element's sites, in the structure's order.", "The values with spin–orbit coupling rest on a further run, with no atom moved and the spins started along c. All the others leave it out.", "Without a U, the gap in r²SCAN+rVV10 of a compound with moments on an open d shell can be several times too narrow."], "caution": "Some of these results are doubtful; see the notes after them.", "structure": {"cell": {"a": 5.338, "c": 7.121}, "sites": [["Pd", "1a", 0, 0, 0], ["Re", "2d", "1/3", "2/3", 0.2608], ["O", "2d", "1/3", "2/3", 0.4998], ["O", "6g", 0.0433, 0.344, 0.1791]], "relaxed_in": "r²SCAN+rVV10", "starting_structure": "a guess, made by putting other elements into another crystal's structure, and relaxing or resizing it with learned potentials"}, "values": {"magnetic_order": "ferromagnetic", "kind_of_order_is_decided_in_this_method": false, "net_moment_μB_per_formula_unit": 2.0, "magnetisation_T": 0.13, "site_moments_μB": {"Pd": 1.29, "O2": 0.07}, "with_spin_orbit": {"sizes_of_spin_moments_μB": {"Pd": 1.28}, "net_spin_moment_μB_per_formula_unit": 1.99}, "without_it_on_the_same_k_points": {"sizes_of_spin_moments_μB": {"Pd": 1.29}, "net_spin_moment_μB_per_formula_unit": 2.0}, "list_of_orders": [{"order": "spins opposed in none of the Pd–Pd pairs at 5.34 Å and all at 7.12 Å", "energy_meV_per_magnetic_atom": 0.0}, {"order": "parallel spins", "energy_meV_per_magnetic_atom": 0}, {"order": "spins opposed in 1/3 of the Pd–Pd pairs at 5.34 Å and all at 7.12 Å", "energy_meV_per_magnetic_atom": 3.3}, {"order": "spins opposed in 2/3 of the Pd–Pd pairs at 5.34 Å and all at 7.12 Å", "energy_meV_per_magnetic_atom": 7.3}]}, "ground_state": {"method": "r²SCAN+rVV10", "program": "dft", "energy_above_hull_meV_per_atom": 19}, "notes_on_the_results": {"notes": ["By their coarse meshes of k-points, the list's energies can be several meV off.", "The magnetic order is undecided, since the lowest states are too close to rank with confidence. One of them has opposed spins and no net moment, and the values are for another.", "This is the lowest state found from six collinear starts. The list's distances and energies, per Pd, are from rougher runs with fewer k-points, on the structure relaxed from parallel spins. With the full k-points, and relaxed only where that promised a gain, the best other state lies within 0.1 meV per Pd of it. The gap depends on the order: in r²SCAN+rVV10 and on the same k-points, another state, with opposed spins and no net moment, has a gap that is 0.06 eV wider. The list leaves out further states, from +7.6 up."]}}